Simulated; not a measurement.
{"material": "I4/mcm Ir₃Si(001) on P-3m1 SbTe(0001)", "family": "metals on semiconductors and insulators", "design": {"substrate": "SbTe", "film": "Ir3Si", "fit": 1}, "method": "Our DFT code. r²SCAN+rVV10 with PAW at 480 eV and a dipole correction, on two stoichiometric slabs that meet at one interface, in vacuum. A metal's slab is about 12 Å thick, and another's about 18 to 22 Å, or less in the densest crystals. The learned potential PET-MAD, with D3, thins the strained film, relaxes each slab's far face, and searches the placings of a few stored endings. It moves a magnetic metal, and some other magnets, only as a whole, and those thin as a usual metal does. For up to three pairs of endings, DFT then relaxes up to 6 Å on each side of the interface, with the rest of the film rigid, and the same atoms of each slab alone. The values are those of the pair with the highest work of separation less the cost of its two cuts, which is the potential's less what the bare slabs gain in DFT. Band edges are the unstrained bulk crystals' in HSE06, plus spin–orbit shifts from r²SCAN in VASP where an element is as heavy as Cu (in a magnet, only with Se, Br, Te or I). They are lined up by the atoms' potentials in each slab's middle, and followed to the interface along any field there. Where a metal's carriers enter r²SCAN's own bands, they are read just behind the relaxed atoms. The crystals were relaxed once beforehand in VASP's r²SCAN+rVV10, and PET-MAD ranked their faces.", "check_against_measurements": {"summary": "The barriers were compared with published measurements on 249 pairs, whatever face was measured and with a pair's two barriers related by its measured gap, and were 0.45 eV off for electrons and 0.53 for holes (root mean square), with the largest misses on wide gaps. Their differences between two substrates under one metal beat predicting none, though for electrons only narrowly without the gaps of over 5 eV, but those between two metals on one substrate didn't: they were 0.44 eV off against 0.38, though 70% of those measured at 0.2 eV or more had the right sign. The works were compared with those of 62 pairs, mostly from liquid drops on ceramics or glass and then raised by 28% (the median by which the solid metals' calculated surface energies exceed their liquids' measured surface tensions), and were 0.76 J/m² too high on average, most of all on nitrides, SiC and diamond, and their differences were worse than predicting none (1.04 against 0.54 J/m²). The dipole is unchecked. Where two metals' barriers were calculated to differ by 0.65 eV or more, the measured difference was typically a third of that, so a ranking of metals is the calculation's, and may not hold in real contacts. The 25 electron barriers that were calculated at 0.6 eV or less, with 1.5 eV or more for holes, were 0.5 eV too low on average. About a fifth of the library was added after this comparison: most of its magnets, ordered alloys and semimetals, every crystal of over 24 atoms, and those with Pr, Nd or a noble gas. Eleven electron barriers with those metals, seven of them Cr's, were then 0.77 eV off, or 0.43 without Cr on BN, which was 2.2 eV too low. Three more were stopped unfinished.", "properties": {"electron barrier": {"bar": "missed, with an error in a change of substrate of 0.63 eV, against a bar of 0.40 and 1.31 for predicting no change", "least_change_taken_as_resolved": "0.65 eV"}, "hole barrier": {"bar": "missed, with an error in a change of substrate of 0.80 eV, against a bar of 0.40 and 1.71 for predicting no change", "least_change_taken_as_resolved": "0.8 eV"}}, "failed": {"a barrier's change between two metals on one substrate": "an error of 0.44 eV, against a bar of 0.40 and 0.38 for predicting no change", "work of separation": "an error in a change of 1.04 J/m², against a bar of 0.45 and 0.54 for predicting no change"}}, "known_limit": "Against measurements of liquid metals on crystals with a gap, this method's works of separation did worse than predicting no change. They are those of ideal, clean faces, and can be many times the measured ones, above all on diamond, SiC and nitrides.", "no_result": "The band edges of bulk SbTe couldn't be calculated, so no DFT was run on the interface. The electrons did not reach self-consistency.", "run_times": ["structure search with the learned potential PET-MAD and D3 (132 atoms): 192 s on 16 vCPUs (Intel Xeon).", "r²SCAN+rVV10 potentials and edges of a bulk crystal in our DFT code (12 atoms): 6 s on 16 vCPUs (AMD EPYC).", "HSE06 band edges of a bulk crystal in our DFT code (12 atoms): 38 s on 16 vCPUs (AMD EPYC).", "a step, with no result: 763 s on 16 vCPUs (AMD EPYC)."]}